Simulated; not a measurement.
{"formula": "Y3Al2Si2", "space_group": "Immm", "property": "magnetic ground state among collinear orders", "method": {"name": "r²SCAN", "program": "dft", "known_error": "On metals with no moment on V to Ni or in an f shell in our tests, it told rightly whether a magnet has a net moment or is an antiferromagnet in 4 of 7, gave moments to 7 of 18 that have no magnetic order, and made weak magnets' moments several times too large. Its competing phases and elements may have used any of our builds. Put on one zero, their energies agreed within 0.13 meV per atom in nine of ten, but about one magnetic run in fifty ended in another state."}, "notes": ["The moments are spins alone, and a site's is that within a sphere whose radius is about 0.4 of its atom's shortest bond.", "A label such as Y2 counts that element's sites, in the structure's order."], "caution": "Some of these results are doubtful; see the notes after them.", "structure": {"cell": {"a": 3.979, "b": 4.241, "c": 18.361}, "sites": [["Y", "2a", 0, 0, 0], ["Y", "4j", 0.5, 0, 0.1879], ["Al", "4i", 0, 0, 0.432], ["Si", "4j", 0.5, 0, 0.3523]], "relaxed_in": "r²SCAN", "starting_structure": "a guess, made by putting other elements into a structure that a learned potential had relaxed, and scaling its cell"}, "values": {"magnetic_order": "antiferromagnetic", "kind_of_order_is_decided_in_this_method": true, "net_moment_μB_per_formula_unit": 0.0, "site_moments_μB": {"Y2": [0.13, -0.13], "Al": [0.01, -0.01], "Si": [0.02, -0.02]}, "list_of_orders": [{"order": "the ground state's order (spins opposed in none of the Y2–Y2 pairs at 3.70 Å and all at 6.90 Å)", "energy_meV_per_magnetic_atom": -2.2}, {"order": "parallel spins", "energy_meV_per_magnetic_atom": 0}, {"order": "spins opposed in all of the Y2–Y2 pairs at 3.70 Å and none at 6.90 Å", "energy_meV_per_magnetic_atom": 4.0}]}, "ground_state": {"method": "r²SCAN", "program": "dft", "energy_above_hull_meV_per_atom": 32}, "notes_on_the_results": {"notes": ["By their coarse meshes of k-points, the list's energies can be several meV off.", "Spins are parallel out to 6.73 Å, and opposed in all of the Y2–Y2 pairs at 6.90 Å and in none at 7.05 Å. Each spin is spread over several atoms or lies between them. The spin density's absolute value adds up to 0.91 μB per formula unit, and the moments within atomic spheres, without their signs, to 0.32. The state that counts as parallel spins has a net moment of 0.64 μB per formula unit. DFT often gives a metal weak moments that the real one lacks, so this one's may not be real.", "This is the lowest state found from 13 collinear starts. The list's distances and energies, per magnetic atom, are from rougher runs with fewer k-points, on the structure relaxed from parallel spins. With the full k-points, and relaxed only where that promised a gain, this state lies 5.8 meV per magnetic atom below parallel spins. Relaxing this order promised next to no gain, so its structure is the one to which the parallel start relaxed. Most of the moment lies outside the spheres of the atoms that count as magnetic, so these energies aren't couplings between those atoms' spins. The list leaves out the starts that lost their opposed spins, or that were compared only on other k-points. On the structure relaxed from parallel spins, this order lies 5.8 meV per magnetic atom below them with the full k-points, and 6.4 below them with a finer mesh. The atoms that count as magnetic here are 2/3 of the Y."]}}